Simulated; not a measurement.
{"material": "Pm-3m Cu₃Au(111) on P-3m1 PtS₂(0001)", "family": "metals on semiconductors and insulators", "design": {"substrate": "PtS2", "film": "Cu3Au", "fit": 1}, "method": "One abrupt interface between two stoichiometric slabs in vacuum, at 0 K, with the film strained to the substrate. Indices are on the axes of each space group's standard setting. Each crystal was relaxed beforehand in r²SCAN+rVV10 in VASP. The learned potential PET-MAD ranked its faces and endings, and with D3 chose the arrangement, and but for magnetic metals and some other magnets set the film's thinning and inner displacements and each slab's far face, which DFT holds as they are. r²SCAN+rVV10 in our DFT code (PAW, 480 eV, dipole correction) relaxed up to 6 Å on each side of the interface, and the same atoms of each slab alone, for up to three pairs of endings. The values are those of the pair with the highest work of separation less the cost of its two cuts, which is the potential's less what the bare slabs gain in DFT. Band edges are those of the unstrained bulk crystals in HSE06, plus any spin–orbit shift from r²SCAN in VASP, lined up by the atoms' potentials in each slab's middle, and followed to the interface along any field there.", "check_against_measurements": {"summary": "The barriers were compared with published measurements on 249 pairs, whatever face was measured and with a pair's two barriers related by its measured gap, and were 0.45 eV off for electrons and 0.53 for holes (root mean square), with the largest misses on wide gaps. Their differences between two substrates under one metal beat predicting none, though for electrons only narrowly without the gaps of over 5 eV, but those between two metals on one substrate didn't: they were 0.44 eV off against 0.38, though 70% of those measured at 0.2 eV or more had the right sign. The works were compared with those of 62 pairs, mostly from liquid drops on ceramics or glass and then raised by 28% (the median by which the solid metals' calculated surface energies exceed their liquids' measured surface tensions), and were 0.76 J/m² too high on average, most of all on nitrides, SiC and diamond, and their differences were worse than predicting none (1.04 against 0.54 J/m²). The dipole is unchecked. Where two metals' barriers were calculated to differ by 0.65 eV or more, the measured difference was typically a third of that, so a ranking of metals is the calculation's, and may not hold in real contacts. The 25 electron barriers that were calculated at 0.6 eV or less, with 1.5 eV or more for holes, were 0.5 eV too low on average. About a fifth of the library was added after this comparison: most of its magnets, ordered alloys and semimetals, every crystal of over 24 atoms, and those with Pr, Nd or a noble gas. Eleven electron barriers with those metals, seven of them Cr's, were then 0.77 eV off, or 0.43 without Cr on BN, which was 2.2 eV too low. Three more were stopped unfinished.", "properties": {"electron barrier": {"bar": "missed, with an error in a change of substrate of 0.63 eV, against a bar of 0.40 and 1.31 for predicting no change", "least_change_taken_as_resolved": "0.65 eV"}, "hole barrier": {"bar": "missed, with an error in a change of substrate of 0.80 eV, against a bar of 0.40 and 1.71 for predicting no change", "least_change_taken_as_resolved": "0.8 eV"}}, "failed": {"a barrier's change between two metals on one substrate": "an error of 0.44 eV, against a bar of 0.40 and 0.38 for predicting no change", "work of separation": "an error in a change of 1.04 J/m², against a bar of 0.45 and 0.54 for predicting no change"}}, "known_limit": "Against measurements of liquid metals on crystals with a gap, this method's works of separation did worse than predicting no change. They are those of ideal, clean faces, and can be many times the measured ones, above all on diamond, SiC and nitrides.", "warnings": ["Nothing tests how far the two crystals would react in time, or whether this interface could be grown. Other faces, endings or oxygen contents can give very different values."], "substrate": {"formula": "PtS2", "space_group": "P-3m1", "lattice_lengths_A": [3.556, 3.556, 5.094], "face": "(0001)", "cells_in_the_ending": 1, "outer_planes_before_relaxing": "S, Pt at 1.2 Å, S at 2.5 Å", "on_the_relaxed_bare_face": "each element's outermost atom lies at a depth of 0.0 Å for S and 1.2 Å for Pt", "hse06_gap_eV": 1.2, "r2scan_rvv10_gap_without_spin_orbit_coupling_eV": 0.73, "spin_orbit_coupling_included": true, "bare_ionisation_energy_eV": 5.98, "bare_electron_affinity_eV": 4.78}, "film": {"formula": "Cu3Au", "space_group": "Pm-3m", "lattice_lengths_A": [3.726, 3.726, 3.726], "face": "(111)", "cells_in_the_ending": 1, "outer_planes_before_relaxing": "Cu₃Au, Cu₃Au at 2.2 Å", "on_the_relaxed_bare_face": "each element's outermost atom lies at a depth of 0.0 Å for Au and 0.1 Å for Cu", "note": "The lattice lengths are the unstrained crystal's, and the bare levels the strained film's.", "bare_work_function_eV": 4.86}, "fit": "3 cells of Cu₃Au(111) on 7 of PtS₂(0001), with [11-2] along [5-4-10], in 76.7 Å² and 177 atoms; the film is strained by +3.1% and +3.1% in the plane and −2.3% along its normal", "values": {"electron_barrier_eV": 0.53, "hole_barrier_eV": 0.67, "work_of_separation_J_per_m2": 1.15, "shortest_distance_across_A": 2.32, "interface_dipole_eV": -0.45}, "standard_errors": {}, "definitions": {"electron_barrier_eV": "The substrate's conduction edge less the Fermi level.", "hole_barrier_eV": "The Fermi level less the substrate's valence edge.", "work_of_separation_J_per_m2": "The energy to part the interface into two relaxed slabs, with the film still strained.", "shortest_distance_across_A": "The shortest distance between an atom of the substrate and one of the film.", "interface_dipole_eV": "How far joining raises the film's levels against the substrate's, from where a common vacuum level puts them."}, "search": ["the learned potential PET-MAD, with D3's dispersion, relaxed 32 placings, and has a work of separation of 1.45 J/m² for this one", "PtS₂ ends, before relaxing and in one cell of its face, in S, Pt at 1.2 Å, S at 2.5 Å", "Cu₃Au ends, before relaxing and in one cell of its face, in Cu₃Au, Cu₃Au at 2.2 Å"], "other_endings": [], "bonding": "shortest distance across 2.32 Å (Cu–S, the film's atom first); contacts within 1.17 times their covalent radii and 0.7 Å of both atoms' shortest: Cu–S 7.8 per nm² at 2.32–2.34 Å, Au–S 1.3 per nm² at 2.41 Å", "structure": {"cell_A": [[-1.778, 9.239, 0.0], [-7.112, -6.159, 0.0], [0.0, 0.0, 50.4]], "symbols": "S Pt S S Pt S S Pt S S Pt S S Pt S S Pt S S Pt S S Pt S S Pt S S Pt S S Pt S S Pt S S Pt S S Pt S S Pt S S Pt S S Pt S S Pt S S Pt S S Pt S S Pt S S Pt S S Pt S S Pt S S Pt S S Pt S S Pt S S Pt S S Pt S S Pt S S Pt S S Pt S S Pt S S Pt S S Pt S Cu Cu Cu Au Cu Cu Cu Au Cu Cu Cu Au Cu Cu Cu Au Cu Cu Cu Au Cu Cu Cu Au Cu Cu Cu Au Cu Cu Cu Au Cu Cu Cu Au Cu Cu Cu Au Cu Cu Cu Au Cu Cu Cu Au Cu Cu Cu Au Cu Cu Cu Au Cu Cu Cu Au Cu Cu Cu Au Cu Cu Cu Au Cu Cu Cu Au", "substrate_atoms": 105, "positions_from_the_learned_potential_A": [[-3.56, -2.06, 7.44], [-5.34, -3.09, 8.68], [-5.34, -1.03, 9.89], [-3.56, -2.05, 12.52], [-5.33, -3.08, 13.75], [-5.33, -1.03, 14.97], [-3.56, -2.05, 17.62], [-5.33, -3.08, 18.84], [-5.33, -1.03, 20.07], [-3.56, -2.05, 22.71], [-5.33, -3.08, 23.93], [-5.33, -1.03, 25.16], [-3.59, -2.02, 27.84], [-5.35, -3.08, 29.08], [-5.39, -1.02, 30.32], [-5.34, 1.02, 7.44], [-7.12, -0.01, 8.68], [-7.12, 2.05, 9.89], [-5.33, 1.03, 12.52], [-7.11, -0.0, 13.75], [-7.11, 2.05, 14.97], [-5.33, 1.03, 17.62], [-7.11, -0.0, 18.84], [-7.11, 2.05, 20.07], [-5.33, 1.03, 22.71], [-7.11, -0.0, 23.93], [-7.11, 2.05, 25.16], [-5.28, 1.04, 27.85], [-7.1, -0.0, 28.98], [-7.12, 1.99, 30.32], [-1.78, 1.02, 7.44], [-3.56, -0.01, 8.68], [-3.56, 2.05, 9.89], [-1.78, 1.03, 12.52], [-3.56, -0.0, 13.75], [-3.56, 2.05, 14.97], [-1.78, 1.03, 17.62], [-3.56, -0.0, 18.84], [-3.56, 2.05, 20.07], [-1.78, 1.03, 22.71], [-3.56, -0.0, 23.93], [-3.56, 2.05, 25.16], [-1.78, 0.98, 27.85], [-3.55, -0.0, 29.11], [-3.52, 2.1, 30.32], [-3.56, 4.1, 7.44], [-5.34, 3.07, 8.68], [-5.34, 5.13, 9.89], [-3.56, 4.11, 12.52], [-5.33, 3.08, 13.75], [-5.33, 5.13, 14.97], [-3.56, 4.11, 17.62], [-5.33, 3.08, 18.84], [-5.33, 5.13, 20.07], [-3.56, 4.11, 22.71], [-5.33, 3.08, 23.93], [-5.33, 5.13, 25.16], [-3.59, 4.09, 27.78], [-5.32, 3.09, 29.08], [-5.27, 5.15, 30.32], [-7.12, 4.1, 7.44], [-1.78, 9.23, 8.68], [-7.12, -4.11, 9.89], [-7.11, 4.11, 12.52], [0.0, 0.0, 13.75], [-7.11, -4.11, 14.97], [-7.11, 4.11, 17.62], [0.0, 0.0, 18.84], [-7.11, -4.11, 20.07], [-7.11, 4.11, 22.71], [0.0, 0.0, 23.93], [-7.11, -4.11, 25.16], [-7.11, 4.11, 27.87], [-8.88, 3.06, 29.08], [-7.16, -4.07, 30.33], [-7.12, -2.06, 7.44], [-1.78, 3.07, 8.68], [-1.78, 5.13, 9.89], [-7.11, -2.05, 12.52], [-1.78, 3.08, 13.75], [-1.78, 5.13, 14.97], [-7.11, -2.05, 17.62], [-1.78, 3.08, 18.84], [-1.78, 5.13, 20.07], [-7.11, -2.05, 22.71], [-1.78, 3.08, 23.93], [-1.78, 5.13, 25.16], [-7.08, -2.09, 27.78], [-1.78, 3.07, 28.98], [-1.78, 5.13, 30.1], [-1.78, 7.18, 7.44], [-3.56, 6.15, 8.68], [-1.78, -1.03, 9.89], [-1.78, 7.19, 12.52], [-3.56, 6.16, 13.75], [-1.78, -1.03, 14.97], [-1.78, 7.19, 17.62], [-3.56, 6.16, 18.84], [-1.78, -1.03, 20.07], [-1.78, 7.19, 22.71], [-3.56, 6.16, 23.93], [-1.78, -1.03, 25.16], [-1.76, 7.23, 27.78], [-3.56, 6.17, 28.98], [-1.75, -1.08, 30.32], [-2.88, 4.2, 42.86], [-5.71, 3.66, 42.86], [-3.82, 1.47, 42.86], [-6.5, 1.06, 42.96], [-7.67, 0.04, 40.83], [-5.04, 0.55, 40.83], [-6.8, 2.57, 40.83], [-4.14, 3.11, 40.83], [-5.32, 2.08, 38.75], [-2.65, 2.59, 38.75], [-4.43, 4.65, 38.75], [-1.76, 5.16, 38.75], [-2.95, 4.14, 36.66], [-5.61, 3.62, 36.67], [-3.85, 1.57, 36.65], [-6.51, 1.04, 36.66], [-7.68, 0.0, 34.54], [-5.05, 0.53, 34.58], [-6.78, 2.58, 34.61], [-4.14, 3.14, 34.56], [-5.37, 2.01, 32.53], [-2.71, 2.56, 32.46], [-4.48, 4.79, 32.49], [-7.1, 4.13, 32.59], [-4.66, -0.94, 42.86], [-7.49, -1.48, 42.86], [-5.6, -3.66, 42.86], [-1.17, 2.08, 42.96], [-2.34, 1.07, 40.83], [-6.82, -4.58, 40.83], [-1.47, 3.6, 40.83], [-5.91, -2.03, 40.83], [-7.1, -3.06, 38.75], [-4.43, -2.54, 38.75], [-6.21, -0.48, 38.75], [-3.54, 0.03, 38.75], [-4.73, -1.01, 36.65], [-7.4, -1.52, 36.66], [-5.62, -3.56, 36.67], [-1.18, 2.09, 36.66], [-2.35, 1.07, 34.59], [-6.81, -4.6, 34.61], [-1.49, 3.62, 34.54], [-5.94, -2.06, 34.56], [-7.2, -3.17, 32.5], [-4.35, -2.56, 32.53], [-6.16, -0.53, 32.46], [-1.77, 5.15, 32.48], [-8.21, 3.17, 42.86], [-2.15, -0.45, 42.86], [-2.04, 6.6, 42.86], [-4.73, 6.19, 42.96], [-5.9, 5.17, 40.83], [-3.27, 5.68, 40.83], [-3.24, -1.54, 40.83], [-2.36, 8.24, 40.83], [-3.55, 7.21, 38.75], [-7.98, 1.56, 38.75], [-0.88, 0.54, 38.75], [-7.1, 4.13, 38.75], [-8.29, 3.1, 36.67], [-2.05, -0.48, 36.65], [-2.06, 6.7, 36.66], [-4.71, 6.19, 36.66], [-5.91, 5.18, 34.61], [-3.23, 5.69, 34.54], [-3.23, -1.53, 34.58], [-2.31, 8.23, 34.55], [-3.53, 7.27, 32.46], [-7.83, 1.53, 32.5], [-0.91, 0.63, 32.53], [-3.54, 0.02, 32.58]], "relaxed_positions_A": [[-3.56, -2.06, 7.44], [-5.34, -3.09, 8.68], [-5.34, -1.03, 9.89], [-3.56, -2.05, 12.52], [-5.33, -3.08, 13.75], [-5.33, -1.03, 14.97], [-3.56, -2.05, 17.62], [-5.33, -3.08, 18.84], [-5.33, -1.03, 20.07], [-3.56, -2.05, 22.71], [-5.33, -3.08, 23.93], [-5.33, -1.03, 25.16], [-3.59, -2.02, 27.82], [-5.34, -3.07, 29.06], [-5.4, -1.0, 30.31], [-5.34, 1.02, 7.44], [-7.12, -0.01, 8.68], [-7.12, 2.05, 9.89], [-5.33, 1.03, 12.52], [-7.11, 0.0, 13.75], [-7.11, 2.05, 14.97], [-5.33, 1.03, 17.62], [-7.11, 0.0, 18.84], [-7.11, 2.05, 20.07], [-5.33, 1.03, 22.71], [-7.11, 0.0, 23.93], [-7.11, 2.05, 25.16], [-5.28, 1.04, 27.83], [-7.1, 0.0, 28.94], [-7.14, 2.0, 30.33], [-1.78, 1.02, 7.44], [-3.56, -0.01, 8.68], [-3.56, 2.05, 9.89], [-1.78, 1.03, 12.52], [-3.56, 0.0, 13.75], [-3.56, 2.05, 14.97], [-1.78, 1.03, 17.62], [-3.56, 0.0, 18.84], [-3.56, 2.05, 20.07], [-1.78, 1.03, 22.71], [-3.56, 0.0, 23.93], [-3.56, 2.05, 25.16], [-1.79, 0.98, 27.82], [-3.55, 0.0, 29.09], [-3.51, 2.11, 30.32], [-3.56, 4.1, 7.44], [-5.34, 3.07, 8.68], [-5.34, 5.13, 9.89], [-3.56, 4.11, 12.52], [-5.33, 3.08, 13.75], [-5.33, 5.13, 14.97], [-3.56, 4.11, 17.62], [-5.33, 3.08, 18.84], [-5.33, 5.13, 20.07], [-3.56, 4.11, 22.71], [-5.33, 3.08, 23.93], [-5.33, 5.13, 25.16], [-3.61, 4.09, 27.74], [-5.33, 3.09, 29.06], [-5.26, 5.15, 30.33], [-7.12, 4.1, 7.44], [-1.78, 9.23, 8.68], [-7.12, -4.11, 9.89], [-7.11, 4.11, 12.52], [0.0, 0.0, 13.75], [-7.11, -4.11, 14.97], [-7.11, 4.11, 17.62], [0.0, 0.0, 18.84], [-7.11, -4.11, 20.07], [-7.11, 4.11, 22.71], [0.0, 0.0, 23.93], [-7.11, -4.11, 25.16], [-7.11, 4.11, 27.85], [-8.89, 3.07, 29.06], [-7.16, -4.04, 30.33], [-7.12, -2.06, 7.44], [-1.78, 3.07, 8.68], [-1.78, 5.13, 9.89], [-7.11, -2.05, 12.52], [-1.78, 3.08, 13.75], [-1.78, 5.13, 14.97], [-7.11, -2.05, 17.62], [-1.78, 3.08, 18.84], [-1.78, 5.13, 20.07], [-7.11, -2.05, 22.71], [-1.78, 3.08, 23.93], [-1.78, 5.13, 25.16], [-7.07, -2.09, 27.75], [-1.78, 3.07, 28.94], [-1.78, 5.14, 30.08], [-1.78, 7.18, 7.44], [-3.56, 6.15, 8.68], [-1.78, -1.03, 9.89], [-1.78, 7.19, 12.52], [-3.56, 6.16, 13.75], [-1.78, -1.03, 14.97], [-1.78, 7.19, 17.62], [-3.56, 6.16, 18.84], [-1.78, -1.03, 20.07], [-1.78, 7.19, 22.71], [-3.56, 6.16, 23.93], [-1.78, -1.03, 25.16], [-1.76, 7.25, 27.74], [-3.56, 6.17, 28.94], [-1.75, -1.09, 30.31], [-2.9, 4.2, 42.86], [-5.73, 3.66, 42.86], [-3.84, 1.48, 42.86], [-6.52, 1.06, 42.97], [-7.7, 0.04, 40.83], [-5.07, 0.55, 40.83], [-6.82, 2.58, 40.83], [-4.16, 3.11, 40.84], [-5.35, 2.08, 38.75], [-2.67, 2.6, 38.75], [-4.45, 4.65, 38.75], [-1.78, 5.16, 38.75], [-2.95, 4.14, 36.66], [-5.62, 3.61, 36.69], [-3.86, 1.58, 36.66], [-6.53, 1.04, 36.68], [-7.66, 0.01, 34.54], [-5.06, 0.53, 34.61], [-6.79, 2.58, 34.63], [-4.15, 3.14, 34.56], [-5.39, 1.98, 32.57], [-2.73, 2.57, 32.47], [-4.47, 4.76, 32.49], [-7.1, 4.12, 32.6], [-4.68, -0.93, 42.86], [-7.51, -1.47, 42.86], [-5.62, -3.66, 42.86], [-1.19, 2.09, 42.97], [-2.36, 1.07, 40.83], [-6.84, -4.58, 40.83], [-1.49, 3.6, 40.83], [-5.93, -2.02, 40.84], [-7.12, -3.05, 38.75], [-4.45, -2.54, 38.75], [-6.23, -0.48, 38.75], [-3.56, 0.03, 38.75], [-4.74, -1.02, 36.66], [-7.4, -1.52, 36.66], [-5.63, -3.55, 36.69], [-1.18, 2.09, 36.68], [-2.35, 1.09, 34.61], [-6.82, -4.6, 34.63], [-1.49, 3.6, 34.55], [-5.92, -2.07, 34.55], [-7.18, -3.14, 32.49], [-4.32, -2.57, 32.55], [-6.14, -0.54, 32.46], [-1.77, 5.15, 32.49], [-8.23, 3.17, 42.86], [-2.17, -0.45, 42.86], [-2.06, 6.61, 42.86], [-4.75, 6.19, 42.97], [-5.92, 5.18, 40.83], [-3.29, 5.69, 40.83], [-3.27, -1.53, 40.83], [-2.38, 8.24, 40.84], [-3.57, 7.21, 38.75], [-8.01, 1.57, 38.75], [-0.9, 0.55, 38.75], [-7.12, 4.14, 38.75], [-8.3, 3.1, 36.69], [-2.05, -0.49, 36.66], [-2.06, 6.69, 36.65], [-4.72, 6.19, 36.68], [-5.9, 5.17, 34.62], [-3.25, 5.7, 34.54], [-3.21, -1.54, 34.6], [-2.31, 8.24, 34.56], [-3.52, 7.28, 32.46], [-7.86, 1.53, 32.5], [-0.91, 0.66, 32.56], [-3.53, 0.03, 32.6]], "largest_force_eV_per_A": 0.013}, "run_times": ["structure search with the learned potential PET-MAD and D3 (177 atoms): 346 s on 16 vCPUs (AMD EPYC).", "r²SCAN+rVV10 potentials and edges of a bulk crystal in our DFT code (3 atoms): 4 s on 16 vCPUs (AMD EPYC).", "HSE06 band edges of a bulk crystal in our DFT code (3 atoms): 6 s on 16 vCPUs (Intel Xeon).", "r²SCAN+rVV10 relaxation of a slab in our DFT code, 3 runs (72 to 177 atoms): 23 to 373 s each on 16 vCPUs (AMD EPYC).", "r²SCAN+rVV10 single point of a slab in our DFT code (177 atoms): 243 s on 60 vCPUs (Intel Xeon).", "r²SCAN+rVV10 single point of a slab in our DFT code, 2 runs (72 to 105 atoms): 65 to 104 s each on 16 vCPUs (AMD EPYC)."]}